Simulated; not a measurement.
{"formula": "Y3Bi5O12", "space_group": "I-43m", "property": "Bader charges", "method": {"name": "r²SCAN, with Bader's analysis of the density", "program": "our DFT code", "known_error": "In our tests on over 100 crystals, our DFT code's and VASP's mean charges of an element differed by 0.01 e in the median, and by about 0.3 e at most, in perchlorates, where our DFT code's match a calculation with all the electrons."}, "notes": ["Sites are numbered by element in the order of the structure's list, and are given only where an element's atoms differ by 0.05 e or more.", "A Bader charge is not an oxidation state: in a salt it's usually smaller, and in an alloy it also counts how the atoms share the space.", "Our own script averages the atoms' charges, and gives any maximum of the density on a bond between two like atoms of a non-metal or metalloid to those atoms.", "The values leave out spin–orbit coupling.", "The remaining notes are on the crystal's structure and ground state.", "With spin–orbit coupling a gap in r²SCAN is usually too narrow, so it needn't be nearer the real one than the gap without."], "caution": "The crystal's structure or ground state is in some doubt; see the notes after the results.", "values": {"mean_charges_e": {"Y": 2.29, "Bi": 1.78, "O": -1.31}, "charges_of_unlike_sites_e": {"Bi1": 1.83, "Bi2": 1.74}, "mean_basin_volumes_Å3": {"Y": 12.5, "Bi": 24.2, "O": 14.4}}, "structure": {"cell": {"a": 10.988}, "sites": [["Y", "12d", 0.25, 0.5, 0], ["Bi", "8c", 0.2387, 0.2387, 0.2387], ["Bi", "12e", 0.282, 0, 0], ["O", "24g", 0.1052, 0.1052, 0.3976], ["O", "24g", 0.1379, 0.1379, 0.6541]], "relaxed_in": "r²SCAN", "starting_structure": "a guess, made by putting other elements into another crystal's structure, and relaxing or resizing it with learned potentials"}, "ground_state": {"method": "r²SCAN", "program": "our DFT code", "energy_above_hull_meV_per_atom": 0, "magnetic_order": "none"}, "notes_on_the_results": {"notes": ["The remaining notes are on the crystal's structure and ground state.", "The ground state's band edges weren't searched for again with spin–orbit coupling, so its gap with that may be too wide.", "Without spin–orbit coupling, a wide gap in r²SCAN of an oxide of Bi is typically within about 10% of the measured edge of absorption."]}, "run_times": {"this_property": ["Our DFT code, r²SCAN single point with Bader charges (40 atoms, 4×4×4 k-mesh): 75 s on 4 vCPUs (AMD EPYC)."]}}